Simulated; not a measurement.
{"formula": "Zr4PdPt3", "space_group": "Pm", "property": "orbital make-up of the electronic states", "method": {"name": "r²SCAN, with Löwdin's projections of the states", "program": "our DFT code", "known_error": "In our tests on 61 crystals, our DFT code and VASP agreed within 0.05 eV on a centre and 1 point on a share nine times in ten, but another choice of orbitals often changes a share by 10 to 60% of itself, and typically moves a centre by 0.1 eV, or by 0.3 for an early metal's d and 0.7 for a metal's p."}, "notes": ["Our DFT code projects the states on free atoms' orbitals, made orthogonal by Löwdin's method, and our own script averages over energy, so counts and shares are approximate.", "A shell's centre is the mean energy of the middle 80% of its filled states, over all its element's atoms, and its marks are the means around their 10% and 90% points. Its count includes its share of the bonds, so a formally empty shell has one too.", "Energies are from the Fermi level, and states are counted down to −12 eV, or −17 for Zr 4d. A shell may have gaps between its marks, so its centre is a mean and needn't be a level. Weight in a distant band can pull a mark far out, and the centre too.", "Densities of states are of both spins, and are converged to about 5%, except beside narrow peaks and in dips. Those at the Fermi level are averaged over about 0.1 eV, so beside a steep edge they take in its tail.", "The rest of the states lies in shells that aren't named, such as most elements' outer s, or in no orbital, as between the atoms. Most metals' empty p shells aren't projected on, so their neighbours' counts and shares take in part of that weight.", "These states are calculated without spin–orbit coupling, which would split Pt 5d."], "values": {"filled_shells": {"Zr 4d": {"electrons_per_atom": 2.9, "centre_eV": -2.64, "lower_mark_eV": -5.4, "upper_mark_eV": -0.3}, "Pd 4d": {"electrons_per_atom": 9.2, "centre_eV": -3.91, "lower_mark_eV": -5.2, "upper_mark_eV": -2.7}, "Pt 5d": {"electrons_per_atom": 8.8, "centre_eV": -4.15, "lower_mark_eV": -5.4, "upper_mark_eV": -2.7}}, "states_at_the_fermi_level_per_eV_per_atom": 0.65, "mean_states_per_eV_per_atom_in_ranges_from_the_fermi_level": {"−1.5 to 0 eV": 0.6, "−0.3 to 0 eV": 0.67, "0 to 0.3 eV": 0.62, "0 to 1.5 eV": 0.89}, "shares_at_the_fermi_level_percent": {"Zr 4d": 67, "Pt 5d": 7, "Pd 4d": 2, "the rest": 24}, "states_at_the_fermi_level_per_eV_per_atom_of_its_element": {"Zr 4d": 0.87, "Pd 4d": 0.13, "Pt 5d": 0.12}}, "structure": {"cell": {"a": 5.439, "b": 4.371, "c": 6.424, "beta": 90.13}, "sites": [["Zr", "1a", 0, 0, 0], ["Zr", "1a", 0.2064, 0, 0.4994], ["Zr", "1b", 0.4936, 0.5, 0.1455], ["Zr", "1b", 0.7108, 0.5, 0.6398], ["Pd", "1a", 0.5146, 0, 0.8679], ["Pt", "1a", 0.6879, 0, 0.3648], ["Pt", "1b", 0.012, 0.5, 0.2735], ["Pt", "1b", 0.1982, 0.5, 0.7769]], "relaxed_in": "r²SCAN", "starting_structure": "a guess, made by putting other elements into another crystal's structure, and relaxing or resizing it with learned potentials"}, "ground_state": {"method": "r²SCAN", "program": "our DFT code", "energy_above_hull_meV_per_atom": 8, "magnetic_order": "none"}, "notes_on_the_results": {"notes": ["Within 1.5 eV of the Fermi level the density of states, per eV and atom and averaged over about 0.1 eV, is highest (1.47) at +1.40 eV. Within 1.5 eV of the Fermi level it is lowest (0.45) at the lower end of that range."]}, "run_times": {"this_property": ["Our DFT code, r²SCAN single point with density of states (8 atoms, 336 k-points, 1,800-point k-mesh for the density of states): 62 s on 16 vCPUs (AMD EPYC)."]}}